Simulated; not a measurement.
{"material": "Pnma LaInO₃(001) on Pnma LaYO₃(100)", "family": "junctions of semiconductors and insulators", "design": {"substrate": "LaYO3", "film": "LaInO3", "fit": 1}, "method": "One abrupt interface between two stoichiometric slabs in vacuum, at 0 K, with the film strained to the substrate. Indices are on the axes of each space group's standard setting. Each crystal was relaxed beforehand in r²SCAN+rVV10 in VASP. The learned potential PET-MAD ranked its faces and endings, and with D3 chose the arrangement, and but for magnetic metals and some other magnets set the film's thinning and inner displacements and each slab's far face, which DFT holds as they are. r²SCAN+rVV10 in our DFT code (PAW, 480 eV, dipole correction) relaxed up to 6 Å on each side of the interface, and the same atoms of each slab alone, for up to three pairs of endings. The values are those of the pair with the highest work of separation less the cost of its two cuts, which is the potential's less what the bare slabs gain in DFT. Band edges are those of the unstrained bulk crystals in HSE06, plus any spin–orbit shift from r²SCAN in VASP, lined up by the atoms' potentials in each slab's middle, and followed to the interface along any field there.", "check_against_measurements": {"summary": "The valence offsets were compared with published measurements on 103 pairs, whatever face was measured, and the conduction offsets on 40, many of them derived from measured gaps. They were 0.91 and 0.93 eV off (root mean square). Half of the valence offsets were within 0.38 eV, but 19 missed by over 1 eV, and the worst by 3.9 eV. Sorted afterwards, those with a face that is said to be made neutral by a partly filled plane, or with a warning of a field, did no better than predicting no change, and those with a gap of over 6 eV were about 1.2 eV off. The work and the dipole are unchecked. About a fifth of the library was added after this comparison: most of its magnets, ordered alloys and semimetals, every crystal of over 24 atoms, and those with Pr, Nd or a noble gas.", "properties": {"valence offset": {"bar": "missed, with a mean error in a change of 0.92 eV, against a bar of 0.35 and 1.76 for predicting no change", "least_change_taken_as_resolved": "0.95 eV"}, "conduction offset": {"bar": "missed, with a mean error in a change of 0.70 eV, against a bar of 0.35 and 1.42 for predicting no change", "least_change_taken_as_resolved": "0.95 eV"}}}, "warnings": ["Nothing tests how far the two crystals would react in time, or whether this interface could be grown. Other faces, endings or oxygen contents can give very different values."], "substrate": {"formula": "LaYO3", "space_group": "Pnma", "lattice_lengths_A": [6.075, 8.487, 5.868], "face": "(100)", "cells_in_the_ending": 1, "outer_planes_before_relaxing": "O₂, LaO at 0.8 Å, Y₂ at 1.2 Å, LaO at 1.5 Å", "on_the_relaxed_bare_face": "each element's outermost atom lies at a depth of 0.0 Å for O, 0.6 Å for La and 0.8 Å for Y", "hse06_gap_eV": 6.36, "r2scan_rvv10_gap_without_spin_orbit_coupling_eV": 4.99, "spin_orbit_coupling_included": true, "bare_ionisation_energy_eV": 6.52, "bare_electron_affinity_eV": 0.17}, "film": {"formula": "LaInO3", "space_group": "Pnma", "lattice_lengths_A": [5.941, 8.227, 5.723], "face": "(001)", "cells_in_the_ending": 1, "outer_planes_before_relaxing": "O₂, O at 0.5 Å, La₂In₂ at 1.1 Å, O at 1.8 Å", "on_the_relaxed_bare_face": "each element's outermost atom lies at a depth of 0.0 Å for O, 0.7 Å for La and 0.9 Å for In", "note": "The lattice lengths are the unstrained crystal's, and the bare levels the strained film's.", "hse06_gap_eV": 4.35, "r2scan_rvv10_gap_without_spin_orbit_coupling_eV": 3.51, "spin_orbit_coupling_included": true, "bare_ionisation_energy_eV": 6.43, "bare_electron_affinity_eV": 2.08}, "fit": "1 cell of LaInO₃(001) on 1 of LaYO₃(100), with [100] along [001], in 49.8 Å² and 130 atoms; the film is strained by +3.2% and −1.2% in the plane and −0.8% along its normal", "values": {"valence_offset_eV": 0.07, "conduction_offset_eV": -1.93, "work_of_separation_J_per_m2": 2.49, "shortest_distance_across_A": 2.12, "interface_dipole_eV": -0.02, "alignment": "between types I and II, as the two valence edges are nearly level"}, "standard_errors": {}, "definitions": {"valence_offset_eV": "The film's valence edge less the substrate's.", "conduction_offset_eV": "The film's conduction edge less the substrate's.", "work_of_separation_J_per_m2": "The energy to part the interface into two relaxed slabs, with the film still strained.", "shortest_distance_across_A": "The shortest distance between an atom of the substrate and one of the film.", "interface_dipole_eV": "How far joining raises the film's levels against the substrate's, from where a common vacuum level puts them."}, "search": ["the learned potential PET-MAD, with D3's dispersion, relaxed 32 placings, and has a work of separation of 2.49 J/m² for this one", "LaYO₃ ends, before relaxing and in one cell of its face, in O₂, LaO at 0.8 Å, Y₂ at 1.2 Å, LaO at 1.5 Å", "LaInO₃ ends, before relaxing and in one cell of its face, in O₂, O at 0.5 Å, La₂In₂ at 1.1 Å, O at 1.8 Å"], "other_endings": [], "bonding": "shortest distance across 2.12 Å (In–O, the film's atom first); contacts within 1.17 times their covalent radii and 0.7 Å of both atoms' shortest: In–O 4.0 per nm² at 2.12–2.13 Å, O–Y 4.0 per nm² at 2.28 Å, La–O 2.0 per nm² at 2.45 Å, O–La 8.0 per nm² at 2.60–3.03 Å", "structure": {"cell_A": [[5.868, 0.0, 0.0], [0.0, 8.487, 0.0], [0.0, 0.0, 50.4]], "symbols": "O O O La Y Y La O O O O O O La Y Y La O O O O O O La Y Y La O O O O O O La Y Y La O O O O O O La Y Y La O O O O O O La Y Y La O O O O O O La In In La O O O O O O La In In La O O O O O O La In In La O O O O O O La In In La O O O O O O La In In La O O O O O O La In In La O O O O O O La In In La O O O", "substrate_atoms": 60, "positions_from_the_learned_potential_A": [[5.12, 4.11, 6.83], [5.12, 0.13, 6.82], [2.28, 2.12, 7.29], [5.82, 6.36, 7.48], [3.1, 0.1, 7.69], [3.1, 4.14, 7.69], [0.06, 2.12, 7.78], [3.57, 6.36, 7.9], [1.27, 4.88, 8.85], [1.27, 7.86, 8.85], [4.01, 3.69, 9.56], [4.01, 0.55, 9.56], [0.77, 2.12, 10.24], [2.8, 6.37, 10.32], [0.03, 0.01, 10.64], [0.03, 4.23, 10.64], [3.02, 2.12, 11.0], [5.15, 6.37, 10.94], [1.81, 4.83, 11.84], [1.81, 7.9, 11.84], [4.74, 3.66, 12.52], [4.74, 0.59, 12.52], [2.17, 2.12, 13.34], [0.09, 6.37, 13.4], [2.93, 0.0, 13.7], [2.93, 4.24, 13.7], [5.77, 2.12, 14.01], [3.7, 6.37, 14.07], [1.13, 4.83, 14.88], [1.13, 7.9, 14.88], [4.06, 3.66, 15.56], [4.06, 0.59, 15.56], [0.76, 2.12, 16.38], [2.84, 6.37, 16.44], [0.0, 0.0, 16.74], [0.0, 4.24, 16.74], [3.03, 2.12, 17.04], [5.1, 6.37, 17.1], [1.81, 4.83, 17.92], [1.81, 7.9, 17.92], [4.74, 3.66, 18.6], [4.74, 0.59, 18.6], [2.19, 2.11, 19.43], [0.09, 6.36, 19.46], [2.95, 8.46, 19.8], [2.94, 4.26, 19.8], [5.77, 2.14, 20.06], [3.72, 6.35, 20.3], [1.06, 4.76, 20.87], [1.13, 7.86, 20.94], [4.1, 3.58, 21.58], [4.1, 0.63, 21.59], [0.71, 2.12, 22.52], [2.92, 6.39, 22.78], [0.02, 8.48, 22.74], [0.02, 4.25, 22.74], [3.04, 2.12, 23.08], [5.28, 6.37, 23.25], [1.95, 4.39, 23.82], [1.95, 8.35, 23.84], [0.92, 4.45, 43.57], [0.92, 8.3, 43.58], [2.64, 2.13, 43.0], [5.75, 6.38, 42.81], [2.78, 0.02, 42.65], [2.78, 4.25, 42.65], [0.28, 2.14, 42.81], [3.23, 6.37, 42.37], [4.63, 3.76, 41.68], [4.64, 0.49, 41.68], [1.78, 3.87, 40.81], [1.79, 0.37, 40.8], [0.22, 6.37, 40.54], [3.18, 2.13, 40.04], [5.78, 0.02, 39.9], [5.78, 4.24, 39.9], [2.55, 6.38, 39.78], [5.53, 2.13, 39.28], [4.06, 4.82, 38.76], [4.06, 7.93, 38.76], [1.09, 4.76, 38.16], [1.1, 7.98, 38.17], [2.61, 2.13, 37.68], [5.5, 6.37, 37.15], [2.87, 0.01, 37.05], [2.87, 4.25, 37.05], [0.24, 2.13, 36.96], [3.13, 6.37, 36.42], [4.63, 3.74, 35.94], [4.64, 0.52, 35.95], [1.7, 3.74, 35.33], [1.7, 0.52, 35.33], [0.19, 6.37, 34.85], [3.17, 2.13, 34.31], [5.8, 0.01, 34.22], [5.8, 4.25, 34.22], [2.56, 6.37, 34.12], [5.54, 2.13, 33.59], [4.03, 4.77, 33.11], [4.03, 7.98, 33.11], [1.09, 4.76, 32.49], [1.1, 7.98, 32.49], [2.61, 2.13, 32.01], [5.5, 6.37, 31.47], [2.87, 0.01, 31.38], [2.87, 4.25, 31.38], [0.24, 2.13, 31.28], [3.13, 6.37, 30.75], [4.63, 3.74, 30.27], [4.64, 0.52, 30.27], [1.71, 3.72, 29.65], [1.71, 0.55, 29.66], [0.21, 6.37, 29.15], [3.18, 2.14, 28.62], [5.82, 8.47, 28.57], [5.82, 4.27, 28.56], [2.6, 6.36, 28.41], [5.55, 2.13, 27.98], [3.98, 4.62, 27.52], [4.0, 8.09, 27.52], [1.08, 4.73, 26.79], [1.09, 8.01, 26.8], [2.58, 2.13, 26.09], [5.58, 6.39, 25.68], [2.92, 8.46, 25.71], [2.92, 4.28, 25.7], [0.14, 2.12, 25.73], [3.28, 6.37, 25.33], [4.72, 3.71, 24.62], [4.74, 0.51, 24.64]], "relaxed_positions_A": [[5.12, 4.11, 6.83], [5.12, 0.13, 6.82], [2.28, 2.12, 7.29], [5.82, 6.36, 7.48], [3.1, 0.1, 7.69], [3.1, 4.14, 7.69], [0.06, 2.12, 7.78], [3.57, 6.36, 7.9], [1.27, 4.88, 8.85], [1.27, 7.86, 8.85], [4.01, 3.69, 9.56], [4.01, 0.55, 9.56], [0.77, 2.12, 10.24], [2.8, 6.37, 10.32], [0.03, 0.01, 10.64], [0.03, 4.23, 10.64], [3.02, 2.12, 11.0], [5.15, 6.37, 10.94], [1.81, 4.83, 11.84], [1.81, 7.9, 11.84], [4.74, 3.66, 12.52], [4.74, 0.59, 12.52], [2.17, 2.12, 13.34], [0.09, 6.37, 13.4], [2.93, 0.0, 13.7], [2.93, 4.24, 13.7], [5.77, 2.12, 14.01], [3.7, 6.37, 14.07], [1.13, 4.83, 14.88], [1.13, 7.9, 14.88], [4.06, 3.66, 15.56], [4.06, 0.59, 15.56], [0.76, 2.12, 16.38], [2.84, 6.37, 16.44], [0.0, 0.0, 16.74], [0.0, 4.24, 16.74], [3.03, 2.12, 17.04], [5.1, 6.37, 17.1], [1.81, 4.83, 17.92], [1.81, 7.9, 17.92], [4.74, 3.66, 18.6], [4.74, 0.59, 18.6], [2.19, 2.12, 19.44], [0.09, 6.36, 19.47], [2.94, 8.47, 19.8], [2.94, 4.26, 19.8], [5.77, 2.13, 20.06], [3.72, 6.36, 20.3], [1.09, 4.79, 20.89], [1.1, 7.92, 20.91], [4.1, 3.61, 21.6], [4.1, 0.63, 21.6], [0.71, 2.12, 22.54], [2.93, 6.37, 22.76], [0.02, 8.48, 22.74], [0.02, 4.25, 22.74], [3.04, 2.12, 23.09], [5.29, 6.37, 23.24], [1.94, 4.41, 23.83], [1.94, 8.33, 23.84], [0.92, 4.45, 43.59], [0.92, 8.3, 43.59], [2.64, 2.13, 43.02], [5.75, 6.38, 42.83], [2.78, 0.01, 42.67], [2.78, 4.24, 42.67], [0.28, 2.13, 42.83], [3.23, 6.37, 42.39], [4.63, 3.76, 41.69], [4.64, 0.48, 41.7], [1.78, 3.86, 40.83], [1.79, 0.37, 40.82], [0.22, 6.37, 40.56], [3.18, 2.12, 40.05], [5.78, 0.01, 39.92], [5.78, 4.24, 39.92], [2.55, 6.37, 39.8], [5.53, 2.12, 39.3], [4.06, 4.81, 38.78], [4.06, 7.93, 38.78], [1.09, 4.76, 38.18], [1.1, 7.98, 38.18], [2.61, 2.13, 37.7], [5.5, 6.37, 37.17], [2.87, 0.0, 37.07], [2.86, 4.25, 37.07], [0.23, 2.13, 36.98], [3.12, 6.37, 36.44], [4.63, 3.73, 35.96], [4.64, 0.52, 35.96], [1.7, 3.73, 35.34], [1.7, 0.52, 35.34], [0.19, 6.37, 34.87], [3.17, 2.13, 34.33], [5.8, 0.0, 34.23], [5.8, 4.25, 34.23], [2.56, 6.37, 34.14], [5.54, 2.12, 33.6], [4.03, 4.76, 33.12], [4.03, 7.97, 33.12], [1.09, 4.76, 32.5], [1.1, 7.98, 32.51], [2.61, 2.13, 32.03], [5.5, 6.37, 31.49], [2.87, 0.0, 31.4], [2.86, 4.25, 31.4], [0.23, 2.13, 31.3], [3.12, 6.37, 30.76], [4.63, 3.73, 30.28], [4.64, 0.52, 30.29], [1.7, 3.71, 29.67], [1.7, 0.54, 29.68], [0.21, 6.37, 29.17], [3.17, 2.12, 28.63], [5.81, 8.47, 28.58], [5.81, 4.27, 28.58], [2.61, 6.37, 28.43], [5.56, 2.12, 28.0], [3.98, 4.62, 27.54], [3.98, 8.12, 27.54], [1.09, 4.73, 26.81], [1.09, 8.0, 26.81], [2.56, 2.12, 26.08], [5.61, 6.37, 25.67], [2.92, 8.45, 25.72], [2.92, 4.28, 25.72], [0.13, 2.12, 25.75], [3.29, 6.37, 25.34], [4.72, 3.72, 24.63], [4.73, 0.52, 24.63]], "largest_force_eV_per_A": 0.01}, "run_times": ["structure search with the learned potential PET-MAD and D3 (130 atoms): 390 s on 16 vCPUs (Intel Xeon).", "r²SCAN+rVV10 potentials and edges of a bulk crystal in our DFT code, 2 runs (20 atoms): 8 to 13 s each on 16 vCPUs (AMD EPYC).", "HSE06 band edges of a bulk crystal in our DFT code, 2 runs (20 atoms): 16 to 29 s each on 60 vCPUs (AMD EPYC).", "r²SCAN+rVV10 relaxation of a slab in our DFT code, 3 runs (60 to 130 atoms): 50 to 298 s each on 16 vCPUs (AMD EPYC, Intel Xeon).", "r²SCAN+rVV10 single point of a slab in our DFT code, 3 runs (60 to 130 atoms): 37 to 191 s each on 16 vCPUs (AMD EPYC)."]}